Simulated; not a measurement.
{"material": "Immm Li₂PdO₂(001) on P6₃/mmc YCuO₂(10-10)", "family": "junctions of semiconductors and insulators", "design": {"substrate": "YCuO2", "film": "Li2PdO2", "fit": 1}, "method": "One abrupt interface between two stoichiometric slabs in vacuum, at 0 K, with the film strained to the substrate. Indices are on the axes of each space group's standard setting. Each crystal was relaxed beforehand in r²SCAN+rVV10 in VASP. The learned potential PET-MAD ranked its faces and endings, and with D3 chose the arrangement, and but for magnetic metals and some other magnets set the film's thinning and inner displacements and each slab's far face, which DFT holds as they are. r²SCAN+rVV10 in our DFT code (PAW, 480 eV, dipole correction) relaxed up to 6 Å on each side of the interface, and the same atoms of each slab alone, for up to three pairs of endings. The values are those of the pair with the highest work of separation less the cost of its two cuts, which is the potential's less what the bare slabs gain in DFT. Band edges are those of the unstrained bulk crystals in HSE06, plus any spin–orbit shift from r²SCAN in VASP, lined up by the atoms' potentials in each slab's middle, and followed to the interface along any field there.", "check_against_measurements": {"summary": "The valence offsets were compared with published measurements on 103 pairs, whatever face was measured, and the conduction offsets on 40, many of them derived from measured gaps. They were 0.91 and 0.93 eV off (root mean square). Half of the valence offsets were within 0.38 eV, but 19 missed by over 1 eV, and the worst by 3.9 eV. Sorted afterwards, those with a face that is said to be made neutral by a partly filled plane, or with a warning of a field, did no better than predicting no change, and those with a gap of over 6 eV were about 1.2 eV off. The work and the dipole are unchecked. About a fifth of the library was added after this comparison: most of its magnets, ordered alloys and semimetals, every crystal of over 24 atoms, and those with Pr, Nd or a noble gas.", "properties": {"valence offset": {"bar": "missed, with a mean error in a change of 0.92 eV, against a bar of 0.35 and 1.76 for predicting no change", "least_change_taken_as_resolved": "0.95 eV"}, "conduction offset": {"bar": "missed, with a mean error in a change of 0.70 eV, against a bar of 0.35 and 1.42 for predicting no change", "least_change_taken_as_resolved": "0.95 eV"}}}, "known_limit": "Our DFT code often warns that a k-mesh, which is shifted off Γ, lacks the crystal's symmetry. For 107 bulk crystals with that warning, the HSE06 gaps were within 0.1 eV of VASP's. Its effect on the slabs is untested.", "warnings": ["Nothing tests how far the two crystals would react in time, or whether this interface could be grown. Other faces, endings or oxygen contents can give very different values."], "caution": "Some of these results are doubtful; see the notes after them.", "substrate": {"formula": "YCuO2", "space_group": "P6_3/mmc", "lattice_lengths_A": [3.519, 3.519, 11.347], "face": "(10-10)", "cells_in_the_ending": 1, "outer_planes_before_relaxing": "CuO₂, Y₂ at 1.0 Å, CuO₂ at 2.0 Å", "on_the_relaxed_bare_face": "each element's outermost atom lies at a depth of 0.0 Å for O, 0.0 Å for Cu and 0.9 Å for Y", "hse06_gap_eV": 3.93, "r2scan_rvv10_gap_without_spin_orbit_coupling_eV": 2.94, "spin_orbit_coupling_included": true, "bare_ionisation_energy_eV": 5.76, "bare_electron_affinity_eV": 1.83}, "film": {"formula": "Li2PdO2", "space_group": "Immm", "lattice_lengths_A": [2.988, 3.732, 9.159], "face": "(001)", "cells_in_the_ending": 1, "outer_planes_before_relaxing": "Li, O at 0.4 Å, Pd at 1.8 Å", "on_the_relaxed_bare_face": "each element's outermost atom lies at a depth of 0.0 Å for Li, 0.1 Å for O and 1.5 Å for Pd", "note": "The lattice lengths are the unstrained crystal's, and the bare levels the strained film's.", "hse06_gap_eV": 3.25, "r2scan_rvv10_gap_without_spin_orbit_coupling_eV": 1.61, "spin_orbit_coupling_included": true, "bare_ionisation_energy_eV": 5.23, "bare_electron_affinity_eV": 1.98}, "fit": "7 cells of Li₂PdO₂(001) on 2 of YCuO₂(10-10), with [2-10] along [1-210], in 79.9 Å² and 271 atoms; the film is strained by +2.5% and −0.2% in the plane and −0.6% along its normal", "values": {"valence_offset_eV": -0.55, "conduction_offset_eV": -1.23, "work_of_separation_J_per_m2": 0.74, "shortest_distance_across_A": 1.88, "interface_dipole_eV": -1.08, "alignment": "staggered (type II), with the lower conduction edge in Li₂PdO₂ and the higher valence edge in YCuO₂"}, "standard_errors": {}, "definitions": {"valence_offset_eV": "The film's valence edge less the substrate's.", "conduction_offset_eV": "The film's conduction edge less the substrate's.", "work_of_separation_J_per_m2": "The energy to part the interface into two relaxed slabs, with the film still strained.", "shortest_distance_across_A": "The shortest distance between an atom of the substrate and one of the film.", "interface_dipole_eV": "How far joining raises the film's levels against the substrate's, from where a common vacuum level puts them."}, "search": ["the learned potential PET-MAD, with D3's dispersion, relaxed 32 placings, and has a work of separation of 0.89 J/m² for this one", "YCuO₂ ends, before relaxing and in one cell of its face, in CuO₂, Y₂ at 1.0 Å, CuO₂ at 2.0 Å", "Li₂PdO₂ ends, before relaxing and in one cell of its face, in Li, O at 0.4 Å, Pd at 1.8 Å"], "other_endings": [], "bonding": "shortest distance across 1.88 Å (Li–O, the film's atom first); contacts within 1.17 times their covalent radii and 0.7 Å of both atoms' shortest: Li–O 7.5 per nm² at 1.88–2.09 Å, Li–Cu 3.8 per nm² at 2.46–2.58 Å, O–Y 5.0 per nm² at 2.47–2.64 Å, Li–Y 1.3 per nm² at 3.18 Å", "structure": {"cell_A": [[-7.038, 0.0, 0.0], [-3.519, -11.347, 0.0], [0.0, 0.0, 53.76]], "symbols": "Cu O O Y Y Cu O O Cu O O Y Y Cu O O Cu O O Y Y Cu O O Cu O O Y Y Cu O O Cu O O Y Y Cu O O Cu O O Y Y Cu O O Cu O O Y Y Cu O O Cu O O Y Y Cu O O Cu O O Y Y Cu O O Cu O O Y Y Cu O O Cu O O Y Y Cu O O Cu O O Y Y Cu O O Li O Pd O Li Li O Pd O Li Li O Pd O Li Li O Pd O Li Li O Pd O Li Li O Pd O Li Li O Pd O Li Li O Pd O Li Li O Pd O Li Li O Pd O Li Li O Pd O Li Li O Pd O Li Li O Pd O Li Li O Pd O Li Li O Pd O Li Li O Pd O Li Li O Pd O Li Li O Pd O Li Li O Pd O Li Li O Pd O Li Li O Pd O Li Li O Pd O Li Li O Pd O Li Li O Pd O Li Li O Pd O Li Li O Pd O Li Li O Pd O Li Li O Pd O Li Li O Pd O Li Li O Pd O Li Li O Pd O Li Li O Pd O Li Li O Pd O Li Li O Pd O Li Li O Pd O Li", "substrate_atoms": 96, "positions_from_the_learned_potential_A": [[-7.03, -8.51, 7.09], [-7.03, -10.32, 7.06], [-7.04, -6.71, 7.06], [-5.28, -11.17, 7.99], [-5.28, -5.86, 7.99], [-3.52, -2.84, 9.05], [-3.51, -1.03, 8.96], [-3.52, -4.64, 8.96], [-5.28, -8.51, 10.01], [-5.28, -10.32, 10.02], [-5.28, -6.7, 10.02], [-3.52, -0.04, 11.01], [-7.04, -5.63, 11.01], [-5.28, -2.84, 12.03], [-5.28, -1.02, 12.03], [-5.28, -4.65, 12.03], [-7.04, -8.51, 13.04], [-7.04, -10.32, 13.04], [-7.04, -6.7, 13.04], [-1.76, 0.0, 14.06], [-5.28, -5.67, 14.06], [-3.52, -2.84, 15.07], [-3.52, -1.02, 15.07], [-3.52, -4.65, 15.07], [-5.28, -8.51, 16.09], [-5.28, -10.32, 16.09], [-5.28, -6.7, 16.09], [-3.52, 0.0, 17.11], [-7.04, -5.67, 17.11], [-5.28, -2.84, 18.12], [-5.28, -1.02, 18.12], [-5.28, -4.65, 18.12], [-7.04, -8.5, 19.14], [-7.01, -10.31, 19.12], [-7.09, -6.7, 19.14], [-5.23, -11.33, 20.15], [-5.33, -5.68, 20.17], [-3.51, -2.83, 21.14], [-3.45, -1.04, 21.12], [-3.58, -4.62, 21.18], [-5.23, -8.52, 22.02], [-5.27, -10.3, 22.15], [-5.24, -6.74, 22.15], [-3.45, -0.23, 23.21], [-7.2, -6.11, 23.17], [-5.6, -3.13, 23.7], [-5.33, -1.32, 23.68], [-5.64, -4.95, 24.08], [-3.51, -8.51, 7.09], [-3.52, -10.32, 7.06], [-3.52, -6.71, 7.06], [-8.79, -11.17, 7.99], [-8.8, -5.86, 7.99], [-7.04, -2.84, 9.05], [-7.03, -1.03, 8.96], [-7.04, -4.64, 8.96], [-8.8, -8.51, 10.01], [-8.8, -10.32, 10.02], [-8.8, -6.7, 10.02], [-7.04, -0.04, 11.01], [-3.52, -5.63, 11.01], [-1.76, -2.84, 12.03], [-1.76, -1.02, 12.03], [-1.76, -4.65, 12.03], [-3.52, -8.51, 13.04], [-3.52, -10.32, 13.04], [-3.52, -6.7, 13.04], [-5.28, 0.0, 14.06], [-8.8, -5.67, 14.06], [-7.04, -2.84, 15.07], [-7.04, -1.02, 15.07], [-7.04, -4.65, 15.07], [-8.8, -8.51, 16.09], [-8.8, -10.32, 16.09], [-8.8, -6.7, 16.09], [-7.04, 0.0, 17.11], [-3.52, -5.67, 17.11], [-1.76, -2.84, 18.12], [-1.76, -1.02, 18.12], [-1.76, -4.65, 18.12], [-3.51, -8.5, 19.15], [-3.47, -10.31, 19.13], [-3.55, -6.69, 19.13], [-5.23, -0.02, 20.14], [-1.82, -5.64, 20.15], [-7.04, -2.87, 21.31], [-6.98, -1.02, 21.14], [-7.1, -4.73, 21.24], [-8.87, -8.52, 22.02], [-8.57, -10.28, 22.16], [-9.09, -6.75, 22.16], [-10.41, -11.15, 23.14], [-3.6, -5.45, 23.24], [-1.41, -2.75, 23.58], [-1.5, -0.96, 23.84], [-1.59, -4.53, 23.92], [-0.45, -0.23, 46.7], [-10.0, -9.96, 46.6], [-4.22, -9.16, 45.25], [-1.46, -1.87, 43.84], [-0.46, -0.24, 43.4], [-4.22, -9.16, 42.5], [-5.23, -10.78, 42.07], [-0.45, -0.24, 40.69], [-5.23, -10.78, 39.3], [-2.71, -1.05, 38.87], [-0.45, -0.24, 37.95], [-10.0, -9.97, 37.52], [-4.22, -9.16, 36.13], [-1.46, -1.87, 34.75], [-0.45, -0.24, 34.31], [-8.75, -10.78, 33.4], [-6.23, -1.05, 32.97], [-0.45, -0.24, 31.58], [-5.21, -10.74, 30.19], [-2.7, -1.05, 29.91], [-0.49, -0.28, 28.88], [-10.07, -10.03, 28.27], [-4.24, -9.18, 26.86], [-1.66, -2.28, 26.06], [-0.83, -0.71, 25.59], [-2.46, -3.48, 46.7], [-1.46, -1.86, 46.6], [-2.71, -1.05, 45.25], [-3.47, -5.11, 43.84], [-2.47, -3.49, 43.4], [-2.71, -1.06, 42.5], [-3.72, -2.68, 42.07], [-2.46, -3.49, 40.69], [-3.72, -2.68, 39.3], [-4.73, -4.3, 38.87], [-2.46, -3.49, 37.95], [-1.46, -1.86, 37.52], [-2.71, -1.05, 36.13], [-3.47, -5.11, 34.75], [-2.46, -3.49, 34.31], [-7.24, -2.68, 33.4], [-8.24, -4.3, 32.97], [-2.46, -3.49, 31.58], [-3.72, -2.68, 30.22], [-4.72, -4.31, 29.85], [-2.49, -3.54, 28.9], [-1.59, -1.9, 28.64], [-2.77, -1.09, 27.17], [-3.6, -5.3, 25.67], [-2.5, -3.83, 25.53], [-4.47, -6.72, 46.7], [-3.47, -5.1, 46.6], [-4.73, -4.29, 45.25], [-5.48, -8.35, 43.84], [-4.48, -6.73, 43.4], [-4.73, -4.3, 42.5], [-5.73, -5.92, 42.07], [-4.47, -6.73, 40.69], [-5.73, -5.92, 39.3], [-6.74, -7.54, 38.87], [-4.47, -6.73, 37.95], [-3.47, -5.11, 37.52], [-4.72, -4.3, 36.13], [-5.48, -8.35, 34.75], [-4.47, -6.73, 34.31], [-2.21, -5.92, 33.4], [-3.22, -7.54, 32.97], [-4.47, -6.73, 31.58], [-5.74, -5.94, 30.19], [-6.75, -7.53, 29.7], [-4.47, -6.74, 28.85], [-3.42, -5.21, 28.39], [-4.7, -4.27, 27.12], [-5.47, -8.26, 25.53], [-5.08, -6.38, 25.55], [-6.49, -9.96, 46.7], [-5.48, -8.34, 46.6], [-6.74, -7.53, 45.25], [-3.97, -0.24, 43.84], [-6.49, -9.97, 43.4], [-6.74, -7.54, 42.5], [-7.74, -9.16, 42.07], [-6.48, -9.97, 40.69], [-7.74, -9.16, 39.3], [-8.75, -10.78, 38.87], [-6.48, -9.97, 37.95], [-5.48, -8.35, 37.52], [-6.74, -7.54, 36.13], [-3.97, -0.24, 34.75], [-6.49, -9.97, 34.31], [-4.22, -9.16, 33.4], [-5.23, -10.78, 32.97], [-6.48, -9.97, 31.58], [-7.74, -9.14, 30.18], [-8.76, -10.74, 29.73], [-6.47, -9.93, 28.88], [-5.44, -8.33, 28.3], [-6.75, -7.57, 26.92], [-3.76, -0.07, 25.63], [-6.4, -9.83, 25.8], [-4.98, -1.85, 46.7], [-3.97, -0.24, 46.6], [-8.75, -10.78, 45.25], [-5.98, -3.49, 43.84], [-4.98, -1.86, 43.4], [-8.75, -10.78, 42.5], [-6.23, -1.06, 42.07], [-4.98, -1.86, 40.69], [-6.23, -1.06, 39.3], [-7.24, -2.68, 38.87], [-4.98, -1.86, 37.95], [-3.97, -0.24, 37.52], [-8.75, -10.78, 36.13], [-5.98, -3.49, 34.75], [-4.98, -1.86, 34.31], [-2.71, -1.05, 33.4], [-3.72, -2.67, 32.97], [-4.98, -1.86, 31.58], [-6.22, -1.02, 30.2], [-7.23, -2.68, 29.91], [-4.94, -1.8, 28.9], [-4.03, -0.06, 28.39], [-8.75, -10.74, 26.9], [-5.89, -3.14, 25.97], [-4.97, -1.56, 25.51], [-6.99, -5.1, 46.7], [-5.98, -3.48, 46.6], [-7.24, -2.67, 45.25], [-7.99, -6.73, 43.84], [-6.99, -5.11, 43.4], [-7.24, -2.68, 42.5], [-8.24, -4.3, 42.07], [-6.99, -5.11, 40.69], [-8.24, -4.3, 39.3], [-2.21, -5.92, 38.87], [-6.99, -5.11, 37.95], [-5.98, -3.49, 37.52], [-7.24, -2.67, 36.13], [-7.99, -6.73, 34.75], [-6.99, -5.11, 34.31], [-4.73, -4.3, 33.4], [-5.73, -5.92, 32.97], [-6.99, -5.11, 31.58], [-8.25, -4.33, 30.2], [-2.19, -5.96, 29.72], [-6.96, -5.1, 28.86], [-5.84, -3.44, 28.59], [-7.25, -2.68, 27.34], [-8.02, -6.88, 25.47], [-7.06, -4.44, 25.35], [-9.0, -8.34, 46.7], [-7.99, -6.72, 46.6], [-2.21, -5.91, 45.25], [-10.0, -9.97, 43.84], [-9.0, -8.35, 43.4], [-2.21, -5.92, 42.5], [-3.22, -7.54, 42.07], [-9.0, -8.35, 40.69], [-3.22, -7.54, 39.3], [-4.22, -9.16, 38.87], [-9.0, -8.35, 37.95], [-7.99, -6.73, 37.52], [-2.21, -5.92, 36.13], [-10.0, -9.97, 34.75], [-9.0, -8.35, 34.31], [-6.74, -7.54, 33.4], [-7.74, -9.16, 32.97], [-9.0, -8.35, 31.58], [-3.22, -7.57, 30.18], [-4.22, -9.16, 29.68], [-9.01, -8.37, 28.81], [-7.98, -6.76, 28.34], [-2.23, -6.04, 26.94], [-10.13, -10.18, 25.42], [-9.15, -8.44, 25.38]], "relaxed_positions_A": [[-7.03, -8.51, 7.09], [-7.03, -10.32, 7.06], [-7.04, -6.71, 7.06], [-5.28, -11.17, 7.99], [-5.28, -5.86, 7.99], [-3.52, -2.84, 9.05], [-3.51, -1.03, 8.96], [-3.52, -4.64, 8.96], [-5.28, -8.51, 10.01], [-5.28, -10.32, 10.02], [-5.28, -6.7, 10.02], [-3.52, -0.04, 11.01], [-7.04, -5.63, 11.01], [-5.28, -2.84, 12.03], [-5.28, -1.02, 12.03], [-5.28, -4.65, 12.03], [-7.04, -8.51, 13.04], [-7.04, -10.32, 13.04], [-7.04, -6.7, 13.04], [-1.76, 0.0, 14.06], [-5.28, -5.67, 14.06], [-3.52, -2.84, 15.07], [-3.52, -1.02, 15.07], [-3.52, -4.65, 15.07], [-5.28, -8.51, 16.09], [-5.28, -10.32, 16.09], [-5.28, -6.7, 16.09], [-3.52, 0.0, 17.11], [-7.04, -5.67, 17.11], [-5.28, -2.84, 18.12], [-5.28, -1.02, 18.12], [-5.28, -4.65, 18.12], [-7.05, -8.5, 19.14], [-7.01, -10.31, 19.12], [-7.09, -6.69, 19.15], [-5.23, -11.32, 20.15], [-5.33, -5.67, 20.17], [-3.51, -2.82, 21.17], [-3.46, -1.03, 21.12], [-3.58, -4.61, 21.17], [-5.23, -8.51, 22.06], [-5.28, -10.28, 22.14], [-5.23, -6.72, 22.15], [-3.47, -0.24, 23.19], [-7.18, -6.05, 23.14], [-5.59, -3.12, 23.7], [-5.36, -1.31, 23.69], [-5.62, -4.95, 24.1], [-3.51, -8.51, 7.09], [-3.52, -10.32, 7.06], [-3.52, -6.71, 7.06], [-8.79, -11.17, 7.99], [-8.8, -5.86, 7.99], [-7.04, -2.84, 9.05], [-7.03, -1.03, 8.96], [-7.04, -4.64, 8.96], [-8.8, -8.51, 10.01], [-8.8, -10.32, 10.02], [-8.8, -6.7, 10.02], [-7.04, -0.04, 11.01], [-3.52, -5.63, 11.01], [-1.76, -2.84, 12.03], [-1.76, -1.02, 12.03], [-1.76, -4.65, 12.03], [-3.52, -8.51, 13.04], [-3.52, -10.32, 13.04], [-3.52, -6.7, 13.04], [-5.28, 0.0, 14.06], [-8.8, -5.67, 14.06], [-7.04, -2.84, 15.07], [-7.04, -1.02, 15.07], [-7.04, -4.65, 15.07], [-8.8, -8.51, 16.09], [-8.8, -10.32, 16.09], [-8.8, -6.7, 16.09], [-7.04, 0.0, 17.11], [-3.52, -5.67, 17.11], [-1.76, -2.84, 18.12], [-1.76, -1.02, 18.12], [-1.76, -4.65, 18.12], [-3.51, -8.5, 19.15], [-3.47, -10.3, 19.13], [-3.55, -6.69, 19.14], [-5.23, -0.02, 20.14], [-1.82, -5.64, 20.15], [-7.05, -2.86, 21.33], [-6.99, -1.01, 21.15], [-7.1, -4.72, 21.24], [-8.87, -8.51, 22.08], [-8.58, -10.27, 22.16], [-9.09, -6.74, 22.17], [-10.43, -11.15, 23.12], [-3.58, -5.41, 23.24], [-1.44, -2.72, 23.63], [-1.52, -0.91, 23.88], [-1.58, -4.51, 23.94], [-0.45, -0.25, 46.75], [-10.0, -9.98, 46.65], [-4.22, -9.17, 45.3], [-1.46, -1.88, 43.9], [-0.45, -0.26, 43.45], [-4.22, -9.18, 42.55], [-5.22, -10.8, 42.12], [-0.45, -0.26, 40.74], [-5.22, -10.79, 39.35], [-2.71, -1.07, 38.92], [-0.45, -0.26, 38.0], [-10.0, -9.98, 37.57], [-4.22, -9.17, 36.19], [-1.45, -1.88, 34.8], [-0.45, -0.26, 34.37], [-8.74, -10.79, 33.45], [-6.23, -1.07, 33.02], [-0.45, -0.26, 31.63], [-5.21, -10.76, 30.25], [-2.71, -1.06, 29.93], [-0.49, -0.29, 28.91], [-10.05, -10.03, 28.32], [-4.23, -9.18, 26.91], [-1.62, -2.26, 26.06], [-0.79, -0.66, 25.61], [-2.46, -3.49, 46.75], [-1.45, -1.87, 46.65], [-2.71, -1.06, 45.3], [-3.47, -5.12, 43.9], [-2.46, -3.5, 43.45], [-2.71, -1.07, 42.55], [-3.72, -2.69, 42.12], [-2.46, -3.5, 40.74], [-3.72, -2.69, 39.35], [-4.72, -4.31, 38.92], [-2.46, -3.5, 38.0], [-1.45, -1.88, 37.57], [-2.71, -1.07, 36.19], [-3.47, -5.12, 34.8], [-2.46, -3.5, 34.37], [-7.24, -2.69, 33.45], [-8.24, -4.31, 33.02], [-2.46, -3.5, 31.63], [-3.72, -2.69, 30.28], [-4.71, -4.32, 29.88], [-2.49, -3.56, 28.93], [-1.59, -1.92, 28.66], [-2.76, -1.1, 27.19], [-3.59, -5.31, 25.71], [-2.47, -3.83, 25.56], [-4.47, -6.73, 46.75], [-3.46, -5.11, 46.65], [-4.72, -4.31, 45.3], [-5.48, -8.36, 43.9], [-4.47, -6.74, 43.45], [-4.72, -4.31, 42.55], [-5.73, -5.93, 42.12], [-4.47, -6.74, 40.74], [-5.73, -5.93, 39.35], [-6.73, -7.55, 38.92], [-4.47, -6.74, 38.0], [-3.46, -5.12, 37.57], [-4.72, -4.31, 36.19], [-5.48, -8.36, 34.8], [-4.47, -6.74, 34.37], [-2.21, -5.93, 33.45], [-3.21, -7.55, 33.02], [-4.47, -6.74, 31.63], [-5.73, -5.95, 30.24], [-6.74, -7.54, 29.75], [-4.47, -6.75, 28.89], [-3.41, -5.23, 28.43], [-4.7, -4.29, 27.15], [-5.45, -8.27, 25.58], [-5.08, -6.38, 25.52], [-6.48, -9.97, 46.75], [-5.47, -8.35, 46.65], [-6.73, -7.55, 45.3], [-3.97, -0.26, 43.9], [-6.48, -9.98, 43.45], [-6.73, -7.55, 42.55], [-7.74, -9.17, 42.12], [-6.48, -9.98, 40.74], [-7.74, -9.17, 39.35], [-8.74, -10.79, 38.92], [-6.48, -9.98, 38.0], [-5.47, -8.36, 37.57], [-6.73, -7.55, 36.19], [-3.97, -0.26, 34.8], [-6.48, -9.98, 34.37], [-4.22, -9.17, 33.45], [-5.22, -10.79, 33.02], [-6.48, -9.98, 31.63], [-7.74, -9.15, 30.24], [-8.76, -10.76, 29.77], [-6.46, -9.94, 28.91], [-5.43, -8.35, 28.35], [-6.74, -7.57, 26.96], [-3.77, -0.09, 25.66], [-6.38, -9.85, 25.79], [-4.97, -1.87, 46.75], [-3.97, -0.25, 46.65], [-8.74, -10.79, 45.3], [-5.98, -3.5, 43.9], [-4.98, -1.88, 43.45], [-8.74, -10.8, 42.55], [-6.23, -1.07, 42.12], [-4.97, -1.88, 40.74], [-6.23, -1.07, 39.35], [-7.24, -2.69, 38.92], [-4.97, -1.88, 38.0], [-3.97, -0.26, 37.57], [-8.74, -10.79, 36.19], [-5.98, -3.5, 34.8], [-4.97, -1.88, 34.37], [-2.71, -1.07, 33.45], [-3.72, -2.69, 33.02], [-4.97, -1.88, 31.63], [-6.22, -1.04, 30.25], [-7.23, -2.7, 29.93], [-4.94, -1.81, 28.93], [-4.01, -0.08, 28.43], [-8.75, -10.75, 26.94], [-5.89, -3.16, 26.0], [-4.98, -1.58, 25.51], [-6.98, -5.11, 46.75], [-5.98, -3.49, 46.65], [-7.23, -2.68, 45.3], [-7.99, -6.74, 43.9], [-6.99, -5.12, 43.45], [-7.24, -2.69, 42.55], [-8.24, -4.31, 42.12], [-6.98, -5.12, 40.74], [-8.24, -4.31, 39.35], [-2.21, -5.93, 38.92], [-6.98, -5.12, 38.0], [-5.98, -3.5, 37.57], [-7.23, -2.69, 36.19], [-7.99, -6.74, 34.8], [-6.98, -5.12, 34.37], [-4.72, -4.31, 33.45], [-5.73, -5.93, 33.02], [-6.98, -5.12, 31.63], [-8.25, -4.34, 30.25], [-2.19, -5.98, 29.77], [-6.96, -5.1, 28.89], [-5.83, -3.45, 28.62], [-7.24, -2.69, 27.36], [-7.99, -6.85, 25.52], [-7.06, -4.45, 25.34], [-8.99, -8.35, 46.75], [-7.99, -6.73, 46.65], [-2.21, -5.93, 45.3], [-10.0, -9.98, 43.9], [-9.0, -8.36, 43.45], [-2.21, -5.93, 42.55], [-3.21, -7.55, 42.12], [-8.99, -8.36, 40.74], [-3.21, -7.55, 39.35], [-4.22, -9.17, 38.92], [-8.99, -8.36, 38.0], [-7.99, -6.74, 37.57], [-2.21, -5.93, 36.19], [-10.0, -9.98, 34.8], [-8.99, -8.36, 34.37], [-6.73, -7.55, 33.45], [-7.74, -9.17, 33.02], [-8.99, -8.36, 31.63], [-3.22, -7.58, 30.24], [-4.22, -9.17, 29.73], [-9.0, -8.38, 28.85], [-7.97, -6.78, 28.39], [-2.22, -6.04, 26.98], [-10.11, -10.17, 25.47], [-9.15, -8.42, 25.35]], "largest_force_eV_per_A": 0.014}, "notes_on_the_results": {"warnings": ["The crystals have begun to react or mix, and the values include that. These atoms have lost at least half of their shortest bonds to their own crystal, and are bonded to the other: 1 Li of Li₂PdO₂ (from O to O)."]}, "run_times": ["structure search with the learned potential PET-MAD and D3 (271 atoms): 601 s on 16 vCPUs (Intel Xeon).", "r²SCAN+rVV10 potentials and edges of a bulk crystal in our DFT code, 2 runs (5 to 8 atoms): 6 to 11 s each on 16 vCPUs (AMD EPYC, Intel Xeon).", "HSE06 band edges of a bulk crystal in our DFT code, 2 runs (5 to 8 atoms): 6 to 12 s each on 16 vCPUs (AMD EPYC).", "r²SCAN+rVV10 relaxation of a slab in our DFT code, 3 runs (96 to 271 atoms): 110 to 1,294 s each on 16 vCPUs (AMD EPYC).", "r²SCAN+rVV10 single point of a slab in our DFT code, 3 runs (96 to 271 atoms): 54 to 341 s each on 16 vCPUs (AMD EPYC)."]}